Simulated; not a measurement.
{"formula": "RaLaMgRuO6", "space_group": "I-4", "property": "effective masses", "method": {"name": "r²SCAN without spin–orbit coupling or phonons, as the bare bands' conductivity masses, averaged over each edge's carriers at 300 K", "program": "The DFT code and BoltzTraP2 26.3.1"}, "notes": ["A carrier's mass is the harmonic mean over directions.", "The distance to the next band is the least at one k-point, among the states within 0.1 eV of the edge.", "The masses are averaged over magnetic domains.", "Spin–orbit coupling on its heavy atoms can change the masses markedly.", "The moments are held in their order, which a real crystal may have lost at 300 K. Another order, even of nearly the same energy, can halve or double a heavy mass.", "The remaining notes are on the crystal's structure and ground state.", "Nearly all the compounds of Ra from which the hull is built are copies of like elements' compounds, so a missing competing phase is likelier than usual.", "The magnetic orders were compared without spin–orbit coupling, which is strong on Ru, and can change which is lowest.", "r²SCAN can choose the wrong magnetic order, or give one to a crystal that really has none."], "caution": "Some of these results are doubtful; see the notes after them.", "values": {"electron_mass_mₑ": 2.5, "electron_masses_by_direction_mₑ": {"in the ab plane": 3.1, "along c": 1.8}, "electron_density_of_states_mass_mₑ": 2.4, "effective_density_of_conduction_states_at_300_K_per_cm3": 9.3e+19, "distance_to_the_next_conduction_band_of_its_spin_eV": 0.22, "hole_mass_mₑ": 4.5, "hole_masses_by_direction_mₑ": {"in the ab plane": 5.0, "along c": 3.7}, "hole_density_of_states_mass_mₑ": 4.3, "effective_density_of_valence_states_at_300_K_per_cm3": 2.2e+20, "distance_to_the_next_valence_band_of_its_spin_eV": 0.03}, "structure": {"cell": {"a": 5.648, "c": 8.133}, "sites": [["Ra", "2a", 0, 0, 0], ["La", "2b", 0, 0, 0.5], ["Mg", "2c", 0, 0.5, 0.25], ["Ru", "2d", 0, 0.5, 0.75], ["O", "4f", 0, 0.5, 0.5084], ["O", "8g", 0.2017, 0.2176, 0.7312]], "relaxed_in": "r²SCAN", "starting_structure": "a guess, made by putting other elements into another crystal's structure, with its cell estimated from like compounds, by learned potentials and a fit to DFT's volumes"}, "ground_state": {"method": "r²SCAN", "program": "dft", "energy_above_hull_meV_per_atom": 48, "magnetic_order": "antiferromagnetic"}, "notes_on_the_results": {"notes": ["The gap of these bands, 1.23 eV, is well under HSE06's, 2.50, so their edges may be other states than the real ones, or have other shapes.", "The magnetic cell is twice as large as the crystal's primitive cell. That folds the bands, so the next band can be the same one, brought from another wavevector.", "The remaining notes are on the crystal's structure and ground state.", "Without a U, the gap in r²SCAN of a compound with moments on an open d shell can be several times too narrow."], "on_the_method": {"known_error": "We have no test on magnets or on bands as narrow as its holes', whose masses depend strongly on the functional, and whose real carriers often hop as small polarons."}}, "run_times": {"this_property": ["r²SCAN single point with band energies, 5 runs (20 atoms, 150 k-points, spin-polarised): from 34 s (bands at 60 k-points) to 4.3 min (bands at 320 k-points) on 16 vCPUs, summing to 12 min.", "BoltzTraP2, band interpolation and Boltzmann transport (20 atoms, 12 bands, 431 irreducible k-points): 8 s on 4 vCPUs (AMD EPYC).", "Together these used 3.1 vCPU-hours."]}}